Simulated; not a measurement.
{"material": "Imma MgB₇(011) on P3₁21 Te(10-10)", "family": "junctions of semiconductors and insulators", "design": {"substrate": "Te", "film": "MgB7", "fit": 1}, "method": "One abrupt interface between two stoichiometric slabs in vacuum, at 0 K, with the film strained to the substrate. Indices are on the axes of each space group's standard setting. Each crystal was relaxed beforehand in r²SCAN+rVV10 in VASP. The learned potential PET-MAD ranked its faces and endings, and with D3 chose the arrangement, and but for magnetic metals and some other magnets set the film's thinning and inner displacements and each slab's far face, which DFT holds as they are. r²SCAN+rVV10 in our DFT code (PAW, 480 eV, dipole correction) relaxed up to 6 Å on each side of the interface, and the same atoms of each slab alone, for up to three pairs of endings. The values are those of the pair with the highest work of separation less the cost of its two cuts, which is the potential's less what the bare slabs gain in DFT. Band edges are those of the unstrained bulk crystals in HSE06, plus any spin–orbit shift from r²SCAN in VASP, lined up by the atoms' potentials in each slab's middle, and followed to the interface along any field there.", "check_against_measurements": {"summary": "The valence offsets were compared with published measurements on 103 pairs, whatever face was measured, and the conduction offsets on 40, many of them derived from measured gaps. They were 0.91 and 0.93 eV off (root mean square). Half of the valence offsets were within 0.38 eV, but 19 missed by over 1 eV, and the worst by 3.9 eV. Sorted afterwards, those with a face that is said to be made neutral by a partly filled plane, or with a warning of a field, did no better than predicting no change, and those with a gap of over 6 eV were about 1.2 eV off. The work and the dipole are unchecked. About a fifth of the library was added after this comparison: most of its magnets, ordered alloys and semimetals, every crystal of over 24 atoms, and those with Pr, Nd or a noble gas.", "properties": {"valence offset": {"bar": "missed, with a mean error in a change of 0.92 eV, against a bar of 0.35 and 1.76 for predicting no change", "least_change_taken_as_resolved": "0.95 eV"}, "conduction offset": {"bar": "missed, with a mean error in a change of 0.70 eV, against a bar of 0.35 and 1.42 for predicting no change", "least_change_taken_as_resolved": "0.95 eV"}}}, "known_limit": "Our DFT code often warns that a k-mesh, which is shifted off Γ, lacks the crystal's symmetry. For 107 bulk crystals with that warning, the HSE06 gaps were within 0.1 eV of VASP's. Its effect on the slabs is untested.", "warnings": ["Only those faces of MgB₇ that have small cells were tried, so it may have one of lower energy.", "Nothing tests how far the two crystals would react in time, or whether this interface could be grown. Other faces, endings or oxygen contents can give very different values."], "caution": "Some of these results are doubtful; see the notes after them.", "substrate": {"formula": "Te", "space_group": "P3_121", "lattice_lengths_A": [4.467, 4.467, 5.95], "face": "(10-10)", "cells_in_the_ending": 1, "outer_planes_before_relaxing": "Te, Te at 1.0 Å, Te at 2.1 Å", "hse06_gap_eV": 0.41, "r2scan_rvv10_gap_without_spin_orbit_coupling_eV": 0.34, "spin_orbit_coupling_included": true, "bare_ionisation_energy_eV": 4.7, "bare_electron_affinity_eV": 4.29}, "film": {"formula": "MgB7", "space_group": "Imma", "lattice_lengths_A": [5.954, 10.416, 8.092], "face": "(011)", "cells_in_the_ending": 1, "outer_planes_before_relaxing": "MgB₅, B₄ at 1.1 Å, B at 1.3 Å, B at 2.0 Å", "on_the_relaxed_bare_face": "each element's outermost atom lies at a depth of 0.0 Å for B and 0.2 Å for Mg", "note": "The lattice lengths are the unstrained crystal's, and the bare levels the strained film's.", "hse06_gap_eV": 2.15, "r2scan_rvv10_gap_without_spin_orbit_coupling_eV": 1.67, "spin_orbit_coupling_included": false, "bare_ionisation_energy_eV": 5.96, "bare_electron_affinity_eV": 3.81}, "fit": "2 cells of MgB₇(011) on 3 of Te(10-10), with [100] along [0001], in 79.7 Å² and 246 atoms; the film is strained by +1.6% and −0.1% in the plane and −0.3% along its normal", "values": {"valence_offset_eV": -0.5, "conduction_offset_eV": 1.24, "work_of_separation_J_per_m2": 1.65, "shortest_distance_across_A": 2.24, "interface_dipole_eV": 0.76, "alignment": "straddling (type I), with the lower conduction edge in Te and the higher valence edge in Te"}, "standard_errors": {}, "definitions": {"valence_offset_eV": "The film's valence edge less the substrate's.", "conduction_offset_eV": "The film's conduction edge less the substrate's.", "work_of_separation_J_per_m2": "The energy to part the interface into two relaxed slabs, with the film still strained.", "shortest_distance_across_A": "The shortest distance between an atom of the substrate and one of the film.", "interface_dipole_eV": "How far joining raises the film's levels against the substrate's, from where a common vacuum level puts them."}, "search": ["the learned potential PET-MAD, with D3's dispersion, relaxed 32 placings, and has a work of separation of 1.50 J/m² for this one", "Te ends, before relaxing and in one cell of its face, in Te, Te at 1.0 Å, Te at 2.1 Å", "MgB₇ ends, before relaxing and in one cell of its face, in MgB₅, B₄ at 1.1 Å, B at 1.3 Å, B at 2.0 Å"], "other_endings": [], "bonding": "shortest distance across 2.24 Å (B–Te, the film's atom first); contacts within 1.17 times their covalent radii and 0.7 Å of both atoms' shortest: B–Te 12.5 per nm² at 2.24–2.39 Å, Mg–Te 1.3 per nm² at 2.97 Å", "structure": {"cell_A": [[0.0, 5.95, 0.0], [-13.4, 0.0, 0.0], [0.0, 0.0, 56.0]], "symbols": "Te Te Te Te Te Te Te Te Te Te Te Te Te Te Te Te Te Te Te Te Te Te Te Te Te Te Te Te Te Te Te Te Te Te Te Te Te Te Te Te Te Te Te Te Te Te Te Te Te Te Te Te Te Te B B Mg B B B B B B B B B B B B Mg Mg B B B B B B B B B B B B Mg B B B B Mg B B B B B B B B B B B B Mg Mg B B B B B B B B B B B B Mg B B B B Mg B B B B B B B B B B B B Mg Mg B B B B B B B B B B B B Mg B B B B Mg B B B B B B B B B B B B Mg Mg B B B B B B B B B B B B Mg B B B B Mg B B B B B B B B B B B B Mg Mg B B B B B B B B B B B B Mg B B B B Mg B B B B B B B B B B B B Mg Mg B B B B B B B B B B B B Mg B B", "substrate_atoms": 54, "positions_from_the_learned_potential_A": [[-6.18, 5.84, 7.46], [-7.86, 1.9, 8.38], [-6.12, 3.88, 9.49], [-8.36, 5.94, 11.38], [-5.65, 1.98, 12.4], [-8.34, 3.97, 13.42], [-6.11, 0.0, 15.24], [-7.88, 1.98, 16.26], [-6.11, 3.97, 17.29], [-8.34, 0.0, 19.11], [-5.65, 1.98, 20.13], [-8.34, 3.97, 21.16], [-6.11, 0.0, 22.97], [-7.88, 1.98, 24.0], [-6.19, 4.01, 25.03], [-7.91, 1.35, 28.65], [-5.23, 2.0, 27.76], [-8.23, 4.36, 28.85], [-1.72, 5.84, 7.46], [-3.4, 1.9, 8.38], [-1.65, 3.88, 9.49], [-3.89, 5.94, 11.38], [-1.18, 1.98, 12.4], [-3.87, 3.97, 13.42], [-1.64, 0.0, 15.24], [-3.42, 1.98, 16.26], [-1.64, 3.97, 17.29], [-3.87, 0.0, 19.11], [-1.18, 1.98, 20.13], [-3.87, 3.97, 21.16], [-1.64, 0.0, 22.97], [-3.42, 1.98, 24.0], [-1.62, 3.95, 25.06], [-3.63, 0.03, 26.63], [-1.54, 2.06, 27.89], [-3.93, 4.65, 29.32], [-10.65, 5.84, 7.46], [-12.33, 1.9, 8.38], [-10.58, 3.88, 9.49], [-12.83, 5.94, 11.38], [-10.12, 1.98, 12.4], [-12.81, 3.97, 13.42], [-10.57, 0.0, 15.24], [-12.35, 1.98, 16.26], [-10.57, 3.97, 17.29], [-12.81, 0.0, 19.11], [-10.12, 1.98, 20.13], [-12.81, 3.97, 21.16], [-10.57, 0.0, 22.97], [-12.35, 1.98, 24.0], [-10.71, 4.06, 25.11], [-13.04, 0.37, 26.67], [-10.85, 1.68, 29.28], [-13.33, 4.38, 28.8], [-1.76, 0.7, 48.54], [-1.77, 4.95, 48.54], [-4.02, 5.82, 48.37], [-13.38, 4.43, 48.5], [-13.38, 1.22, 48.5], [-5.66, 2.82, 48.26], [-13.32, 2.82, 48.01], [-0.58, 5.8, 47.62], [-2.6, 3.74, 47.57], [-2.6, 1.91, 47.57], [-4.16, 2.83, 47.35], [-1.34, 2.82, 46.74], [-3.72, 4.27, 46.3], [-3.72, 1.38, 46.29], [-4.49, 5.8, 46.14], [-6.17, 1.31, 46.21], [-6.17, 4.35, 46.21], [-1.06, 5.8, 45.86], [-1.98, 1.36, 45.9], [-1.98, 4.29, 45.9], [-4.45, 2.83, 45.5], [-1.59, 2.82, 44.9], [-3.15, 1.91, 44.64], [-3.15, 3.75, 44.64], [-5.22, 5.8, 44.57], [-6.05, 2.82, 44.61], [-0.21, 2.83, 43.84], [-5.84, 1.31, 43.71], [-5.82, 4.33, 43.72], [-1.48, 5.78, 43.65], [-4.07, 4.88, 43.57], [-4.06, 0.78, 43.56], [-0.06, 3.75, 42.29], [-0.06, 1.89, 42.3], [-2.64, 2.8, 42.2], [-4.98, 4.33, 42.15], [-5.0, 1.31, 42.14], [-3.91, 5.79, 42.02], [-4.8, 2.83, 41.3], [-5.61, 5.8, 41.28], [-0.95, 0.77, 41.2], [-0.95, 4.86, 41.2], [-2.5, 5.79, 40.97], [-13.07, 5.8, 40.34], [-2.12, 1.31, 39.97], [-2.1, 4.33, 39.96], [-3.0, 2.82, 39.91], [-4.58, 4.31, 39.74], [-4.59, 1.34, 39.74], [-6.16, 5.8, 39.57], [-0.35, 4.33, 39.53], [-0.37, 1.32, 39.53], [-2.8, 5.8, 39.15], [-13.37, 5.8, 38.52], [-1.52, 4.88, 38.29], [-1.52, 0.78, 38.29], [-3.55, 2.83, 38.21], [-4.37, 5.79, 38.19], [-5.25, 2.83, 37.47], [-4.18, 4.29, 37.34], [-4.17, 1.36, 37.35], [-13.22, 2.81, 37.28], [-2.41, 1.9, 37.2], [-2.41, 3.75, 37.19], [-5.1, 3.75, 35.92], [-5.1, 1.89, 35.93], [-0.99, 5.78, 35.83], [-3.33, 1.36, 35.78], [-3.34, 4.29, 35.77], [-2.26, 2.82, 35.65], [-3.15, 5.8, 34.92], [-3.96, 2.82, 34.91], [-6.01, 0.78, 34.85], [-6.0, 4.86, 34.84], [-0.86, 2.82, 34.62], [-4.73, 5.8, 33.98], [-0.47, 4.29, 33.63], [-0.45, 1.36, 33.6], [-1.36, 5.79, 33.55], [-2.95, 1.36, 33.39], [-2.98, 4.3, 33.34], [-4.56, 2.83, 33.19], [-5.42, 4.34, 33.15], [-5.44, 1.32, 33.18], [-1.15, 2.83, 32.81], [-5.04, 5.82, 32.16], [-13.27, 1.93, 31.97], [-13.29, 3.75, 31.99], [-1.97, 5.74, 31.79], [-2.67, 2.8, 31.77], [-3.6, 5.91, 31.15], [-2.48, 1.27, 31.03], [-2.44, 4.3, 31.0], [-4.89, 2.22, 30.87], [-0.71, 4.9, 30.89], [-0.77, 0.76, 31.06], [-8.46, 3.68, 48.54], [-8.47, 1.97, 48.54], [-10.72, 2.84, 48.37], [-6.68, 1.45, 48.5], [-6.68, 4.19, 48.5], [-12.36, 5.8, 48.26], [-6.62, 5.8, 48.01], [-7.28, 2.82, 47.62], [-9.3, 0.76, 47.57], [-9.3, 4.89, 47.57], [-10.86, 5.8, 47.35], [-8.04, 5.8, 46.74], [-10.42, 1.3, 46.3], [-10.42, 4.35, 46.29], [-11.19, 2.83, 46.14], [-12.87, 4.28, 46.21], [-12.87, 1.37, 46.21], [-7.76, 2.82, 45.86], [-8.68, 4.33, 45.9], [-8.68, 1.32, 45.9], [-11.15, 5.8, 45.5], [-8.29, 5.8, 44.9], [-9.85, 4.88, 44.64], [-9.85, 0.77, 44.64], [-11.92, 2.83, 44.57], [-12.75, 5.8, 44.61], [-6.91, 5.8, 43.84], [-12.54, 4.29, 43.71], [-12.52, 1.36, 43.72], [-8.18, 2.81, 43.65], [-10.77, 1.9, 43.57], [-10.76, 3.75, 43.56], [-6.76, 0.77, 42.29], [-6.76, 4.87, 42.3], [-9.34, 5.78, 42.2], [-11.68, 1.36, 42.15], [-11.7, 4.29, 42.14], [-10.61, 2.82, 42.02], [-11.5, 5.81, 41.3], [-12.31, 2.82, 41.28], [-7.65, 3.74, 41.2], [-7.65, 1.89, 41.2], [-9.2, 2.81, 40.97], [-6.37, 2.82, 40.34], [-8.82, 4.29, 39.97], [-8.8, 1.35, 39.96], [-9.7, 5.8, 39.91], [-11.28, 1.34, 39.74], [-11.29, 4.31, 39.74], [-12.86, 2.82, 39.57], [-7.05, 1.36, 39.53], [-7.07, 4.29, 39.53], [-9.5, 2.83, 39.15], [-6.67, 2.83, 38.52], [-8.22, 1.9, 38.29], [-8.22, 3.76, 38.29], [-10.25, 5.8, 38.21], [-11.07, 2.81, 38.19], [-11.95, 5.8, 37.47], [-10.88, 1.31, 37.34], [-10.87, 4.33, 37.35], [-6.52, 5.78, 37.28], [-9.11, 4.88, 37.2], [-9.11, 0.78, 37.19], [-11.8, 0.77, 35.92], [-11.8, 4.87, 35.93], [-7.69, 2.8, 35.83], [-10.03, 4.33, 35.78], [-10.04, 1.31, 35.77], [-8.96, 5.79, 35.65], [-9.84, 2.82, 34.92], [-10.65, 5.8, 34.92], [-12.7, 3.75, 34.87], [-12.7, 1.89, 34.85], [-7.56, 5.79, 34.6], [-11.41, 2.83, 34.01], [-7.18, 1.31, 33.59], [-7.16, 4.33, 33.59], [-8.06, 2.82, 33.53], [-9.64, 4.32, 33.36], [-9.65, 1.33, 33.37], [-11.24, 5.8, 33.24], [-12.11, 1.37, 33.19], [-12.12, 4.29, 33.22], [-7.86, 5.78, 32.8], [-11.72, 2.85, 32.19], [-6.59, 4.86, 31.94], [-6.61, 0.75, 31.94], [-8.65, 2.81, 31.74], [-9.38, 5.79, 31.77], [-10.33, 2.88, 31.15], [-9.27, 4.27, 30.92], [-9.26, 1.35, 31.03], [-11.78, 5.59, 31.07], [-7.42, 1.9, 30.85], [-7.38, 3.72, 30.91]], "relaxed_positions_A": [[-6.18, 5.84, 7.46], [-7.86, 1.9, 8.38], [-6.12, 3.88, 9.49], [-8.36, 5.94, 11.38], [-5.65, 1.98, 12.4], [-8.34, 3.97, 13.42], [-6.11, 0.0, 15.24], [-7.88, 1.98, 16.26], [-6.11, 3.97, 17.29], [-8.34, 0.0, 19.11], [-5.65, 1.98, 20.13], [-8.34, 3.97, 21.16], [-6.11, 0.0, 22.97], [-7.88, 1.98, 24.0], [-6.13, 3.97, 25.04], [-7.98, 1.5, 28.75], [-5.25, 2.03, 27.66], [-8.34, 4.56, 28.9], [-1.72, 5.84, 7.46], [-3.4, 1.9, 8.38], [-1.65, 3.88, 9.49], [-3.89, 5.94, 11.38], [-1.18, 1.98, 12.4], [-3.87, 3.97, 13.42], [-1.64, 0.0, 15.24], [-3.42, 1.98, 16.26], [-1.64, 3.97, 17.29], [-3.87, 0.0, 19.11], [-1.18, 1.98, 20.13], [-3.87, 3.97, 21.16], [-1.64, 0.0, 22.97], [-3.42, 1.98, 24.0], [-1.56, 3.97, 25.0], [-3.77, -0.09, 26.77], [-1.48, 1.73, 28.97], [-4.16, 4.75, 29.44], [-10.65, 5.84, 7.46], [-12.33, 1.9, 8.38], [-10.58, 3.88, 9.49], [-12.83, 5.94, 11.38], [-10.12, 1.98, 12.4], [-12.81, 3.97, 13.42], [-10.57, 0.0, 15.24], [-12.35, 1.98, 16.26], [-10.57, 3.97, 17.29], [-12.81, 0.0, 19.11], [-10.12, 1.98, 20.13], [-12.81, 3.97, 21.16], [-10.57, 0.0, 22.97], [-12.35, 1.98, 24.0], [-10.61, 4.07, 25.01], [-13.05, 0.91, 26.4], [-10.93, 1.82, 29.33], [-13.78, 4.36, 28.8], [-1.87, 0.85, 48.64], [-1.88, 5.1, 48.64], [-4.13, 5.97, 48.47], [-13.49, 4.58, 48.61], [-13.49, 1.37, 48.61], [-5.77, 2.97, 48.36], [-13.43, 2.98, 48.12], [-0.69, 5.95, 47.72], [-2.71, 3.89, 47.67], [-2.71, 2.06, 47.67], [-4.27, 2.98, 47.45], [-1.45, 2.98, 46.84], [-3.83, 4.43, 46.4], [-3.83, 1.53, 46.4], [-4.6, 5.95, 46.24], [-6.28, 1.46, 46.31], [-6.28, 4.5, 46.31], [-1.17, 5.95, 45.96], [-2.09, 1.51, 46.0], [-2.09, 4.45, 46.0], [-4.56, 2.98, 45.6], [-1.7, 2.98, 45.01], [-3.26, 2.06, 44.74], [-3.26, 3.9, 44.74], [-5.33, 5.95, 44.67], [-6.16, 2.98, 44.71], [-0.32, 2.98, 43.94], [-5.95, 1.46, 43.82], [-5.93, 4.49, 43.82], [-1.59, 5.93, 43.75], [-4.18, 5.03, 43.67], [-4.17, 0.93, 43.66], [-0.17, 3.9, 42.4], [-0.17, 2.05, 42.4], [-2.75, 2.96, 42.31], [-5.09, 4.48, 42.25], [-5.11, 1.46, 42.25], [-4.02, 5.95, 42.12], [-4.91, 2.98, 41.4], [-5.72, 5.95, 41.38], [-1.06, 0.92, 41.3], [-1.06, 5.01, 41.3], [-2.61, 5.94, 41.07], [-13.18, 5.95, 40.44], [-2.23, 1.47, 40.07], [-2.21, 4.48, 40.06], [-3.12, 2.97, 40.02], [-4.69, 4.46, 39.85], [-4.7, 1.49, 39.84], [-6.27, 5.95, 39.68], [-0.46, 4.48, 39.63], [-0.48, 1.47, 39.64], [-2.91, 5.96, 39.25], [-13.48, 5.96, 38.62], [-1.63, 5.03, 38.39], [-1.63, 0.94, 38.39], [-3.66, 2.98, 38.32], [-4.48, 5.94, 38.29], [-5.36, 2.98, 37.57], [-4.29, 4.44, 37.44], [-4.28, 1.51, 37.45], [-13.33, 2.96, 37.38], [-2.52, 2.05, 37.3], [-2.52, 3.91, 37.29], [-5.21, 3.9, 36.03], [-5.21, 2.05, 36.03], [-1.1, 5.93, 35.93], [-3.44, 1.51, 35.88], [-3.45, 4.44, 35.88], [-2.37, 2.97, 35.75], [-3.29, 5.95, 35.02], [-4.06, 2.97, 35.01], [-6.12, 0.93, 34.94], [-6.11, 5.02, 34.93], [-0.96, 2.98, 34.72], [-4.84, 5.96, 34.08], [-0.58, 4.44, 33.71], [-0.57, 1.51, 33.7], [-1.45, 5.95, 33.6], [-3.04, 1.51, 33.47], [-3.08, 4.48, 33.43], [-4.67, 2.98, 33.32], [-5.52, 4.49, 33.25], [-5.54, 1.47, 33.29], [-1.24, 2.98, 32.91], [-5.14, 5.97, 32.26], [-13.37, 2.06, 32.06], [-13.4, 3.9, 32.08], [-1.99, 5.97, 31.8], [-2.74, 2.99, 31.85], [-3.7, 6.06, 31.2], [-2.6, 1.48, 31.02], [-2.57, 4.51, 31.08], [-4.99, 2.34, 31.01], [-0.75, 5.03, 30.94], [-0.72, 0.92, 30.99], [-8.57, 3.83, 48.64], [-8.58, 2.12, 48.64], [-10.83, 2.99, 48.47], [-6.79, 1.61, 48.61], [-6.79, 4.34, 48.61], [-12.47, 5.95, 48.36], [-6.73, 5.95, 48.12], [-7.39, 2.97, 47.72], [-9.41, 0.91, 47.67], [-9.41, 5.04, 47.67], [-10.97, 5.95, 47.45], [-8.15, 5.95, 46.84], [-10.53, 1.45, 46.4], [-10.53, 4.5, 46.4], [-11.3, 2.98, 46.24], [-12.98, 4.43, 46.31], [-12.98, 1.52, 46.31], [-7.87, 2.98, 45.96], [-8.79, 4.48, 46.0], [-8.79, 1.47, 46.0], [-11.26, 5.95, 45.6], [-8.4, 5.95, 45.01], [-9.96, 5.03, 44.74], [-9.96, 0.92, 44.74], [-12.03, 2.98, 44.67], [-12.86, 5.95, 44.71], [-7.02, 5.96, 43.94], [-12.65, 4.44, 43.82], [-12.63, 1.51, 43.82], [-8.29, 2.96, 43.75], [-10.88, 2.05, 43.67], [-10.87, 3.91, 43.66], [-6.87, 0.92, 42.4], [-6.87, 5.02, 42.4], [-9.45, 5.93, 42.31], [-11.79, 1.51, 42.25], [-11.81, 4.44, 42.25], [-10.72, 2.97, 42.12], [-11.61, 5.96, 41.4], [-12.42, 2.97, 41.38], [-7.76, 3.9, 41.3], [-7.76, 2.04, 41.3], [-9.31, 2.97, 41.07], [-6.48, 2.97, 40.44], [-8.93, 4.44, 40.07], [-8.91, 1.5, 40.06], [-9.82, 5.95, 40.02], [-11.39, 1.49, 39.85], [-11.4, 4.46, 39.84], [-12.97, 2.98, 39.68], [-7.16, 1.51, 39.63], [-7.18, 4.44, 39.64], [-9.61, 2.98, 39.25], [-6.78, 2.98, 38.62], [-8.33, 2.05, 38.39], [-8.33, 3.91, 38.39], [-10.36, 5.95, 38.32], [-11.18, 2.96, 38.29], [-12.06, 5.96, 37.57], [-10.99, 1.46, 37.44], [-10.98, 4.49, 37.45], [-6.63, 5.93, 37.38], [-9.22, 5.03, 37.3], [-9.22, 0.93, 37.29], [-11.91, 0.92, 36.03], [-11.91, 5.02, 36.03], [-7.8, 2.96, 35.93], [-10.14, 4.48, 35.88], [-10.15, 1.46, 35.88], [-9.07, 5.95, 35.75], [-9.99, 2.98, 35.03], [-10.76, 5.95, 35.02], [-12.82, 3.91, 34.96], [-12.81, 2.04, 34.95], [-7.66, 5.95, 34.71], [-11.53, 2.98, 34.1], [-7.28, 1.46, 33.69], [-7.26, 4.48, 33.68], [-8.15, 2.97, 33.58], [-9.75, 4.48, 33.47], [-9.78, 1.49, 33.44], [-11.38, 5.95, 33.35], [-12.22, 1.52, 33.28], [-12.24, 4.44, 33.31], [-7.95, 5.94, 32.89], [-11.84, 2.98, 32.29], [-6.68, 5.03, 32.03], [-6.71, 0.9, 32.04], [-8.73, 2.97, 31.81], [-9.44, 5.94, 31.85], [-10.44, 3.03, 31.21], [-9.37, 4.42, 31.0], [-9.37, 1.52, 31.12], [-11.72, 5.49, 31.06], [-7.49, 2.06, 30.93], [-7.47, 3.89, 30.96]], "largest_force_eV_per_A": 0.026}, "notes_on_the_results": {"warnings": ["Alone, the slab of MgB₇ has states deep in its gap, as a face that isn't fully reconstructed does. Its bare levels, the dipole and the work may therefore be far from a real surface's, and so may the line-up where the crystals hardly bond.", "The joined cell has next to no gap in r²SCAN, so the offsets depend on how the states there are filled.", "The joined cell has rearranged, moving an atom of Te in Te by 2.5 Å, and another search could end elsewhere.", "The crystals have begun to react or mix, and the values include that. These atoms have lost at least half of their shortest bonds to their own crystal, and are bonded to the other: 1 Te of Te (from Te to B)."]}, "run_times": ["structure search with the learned potential PET-MAD and D3 (246 atoms): 1,109 s on 16 vCPUs (AMD EPYC).", "r²SCAN+rVV10 potentials and edges of a bulk crystal in our DFT code, 2 runs (3 to 32 atoms): 4 to 11 s each on 16 vCPUs (AMD EPYC, Intel Xeon).", "HSE06 band edges of a bulk crystal in our DFT code, 2 runs (3 to 32 atoms): 7 to 22 s each on 16 vCPUs (AMD EPYC, Intel Xeon).", "r²SCAN+rVV10 relaxation of a slab in our DFT code, 4 runs (54 to 246 atoms): 89 to 3,788 s each on 16 vCPUs (AMD EPYC, Intel Xeon).", "r²SCAN+rVV10 single point of a slab in our DFT code, 3 runs (54 to 246 atoms): 57 to 328 s each on 16 vCPUs (AMD EPYC, Intel Xeon)."]}